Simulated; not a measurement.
{"material": "Fd-3m Co₃O₄(100) on Immm K₂PtS₂(011)", "family": "junctions of semiconductors and insulators", "design": {"substrate": "K2PtS2", "film": "Co3O4", "fit": 1}, "method": "One abrupt interface between two stoichiometric slabs in vacuum, at 0 K, with the film strained to the substrate. Indices are on the axes of each space group's standard setting. Each crystal was relaxed beforehand in r²SCAN+rVV10 in VASP. The learned potential PET-MAD ranked its faces and endings, and with D3 chose the arrangement, and but for magnetic metals and some other magnets set the film's thinning and inner displacements and each slab's far face, which DFT holds as they are. r²SCAN+rVV10 in our DFT code (PAW, 480 eV, dipole correction) relaxed up to 6 Å on each side of the interface, and the same atoms of each slab alone, for up to three pairs of endings. The values are those of the pair with the highest work of separation less the cost of its two cuts, which is the potential's less what the bare slabs gain in DFT. Band edges are those of the unstrained bulk crystals in HSE06, plus any spin–orbit shift from r²SCAN in VASP, lined up by the atoms' potentials in each slab's middle, and followed to the interface along any field there.", "check_against_measurements": {"summary": "The valence offsets were compared with published measurements on 103 pairs, whatever face was measured, and the conduction offsets on 40, many of them derived from measured gaps. They were 0.91 and 0.93 eV off (root mean square). Half of the valence offsets were within 0.38 eV, but 19 missed by over 1 eV, and the worst by 3.9 eV. Sorted afterwards, those with a face that is said to be made neutral by a partly filled plane, or with a warning of a field, did no better than predicting no change, and those with a gap of over 6 eV were about 1.2 eV off. The work and the dipole are unchecked. About a fifth of the library was added after this comparison: most of its magnets, ordered alloys and semimetals, every crystal of over 24 atoms, and those with Pr, Nd or a noble gas.", "properties": {"valence offset": {"bar": "missed, with a mean error in a change of 0.92 eV, against a bar of 0.35 and 1.76 for predicting no change", "least_change_taken_as_resolved": "0.95 eV"}, "conduction offset": {"bar": "missed, with a mean error in a change of 0.70 eV, against a bar of 0.35 and 1.42 for predicting no change", "least_change_taken_as_resolved": "0.95 eV"}}}, "known_limit": "Our DFT code often warns that a k-mesh, which is shifted off Γ, lacks the crystal's symmetry. For 107 bulk crystals with that warning, the HSE06 gaps were within 0.1 eV of VASP's. Its effect on the slabs is untested.", "warnings": ["HSE06 can miss a magnet's gap by over 1 eV. It makes those of iron(III)'s and chromium(III)'s oxides too wide, and those of manganese(II)'s compounds too narrow.", "Nothing tests how far the two crystals would react in time, or whether this interface could be grown. Other faces, endings or oxygen contents can give very different values."], "caution": "Some of these results are doubtful; see the notes after them.", "substrate": {"formula": "K2PtS2", "space_group": "Immm", "lattice_lengths_A": [3.61, 7.057, 9.307], "face": "(011)", "cells_in_the_ending": 1, "outer_planes_before_relaxing": "K, S at 0.5 Å, Pt at 1.7 Å, S at 3.0 Å", "on_the_relaxed_bare_face": "each element's outermost atom lies at a depth of 0.0 Å for K, 0.3 Å for S and 1.6 Å for Pt", "hse06_gap_eV": 2.4, "r2scan_rvv10_gap_without_spin_orbit_coupling_eV": 1.49, "spin_orbit_coupling_included": true, "bare_ionisation_energy_eV": 3.67, "bare_electron_affinity_eV": 1.27}, "film": {"formula": "Co3O4", "space_group": "Fd-3m", "lattice_lengths_A": [8.024, 8.024, 8.024], "face": "(100)", "cells_in_the_ending": 1, "outer_planes_before_relaxing": "CoO₂, Co at 1.1 Å, Co₂O₄ at 2.1 Å (the cut goes through a plane of Co₂O₄, and leaves it partly filled, with CoO₂)", "on_the_relaxed_bare_face": "each element's outermost atom lies at a depth of 0.0 Å for O and 0.2 Å for Co", "space_group_note": "The group is that without the spins. The cell was relaxed in a magnetic order of lower symmetry.", "note": "The lattice lengths are the unstrained crystal's, and the bare levels the strained film's.", "hse06_gap_eV": 3.2, "r2scan_rvv10_gap_without_spin_orbit_coupling_eV": 1.04, "spin_orbit_coupling_included": false, "bare_ionisation_energy_eV": 7.37, "bare_electron_affinity_eV": 4.17}, "fit": "2 cells of Co₃O₄(100) on 3 of K₂PtS₂(011), with [010] along [31-1], in 63.3 Å² and 214 atoms; the film is strained by +2.9% and −4.6% in the plane and +0.9% along its normal", "values": {"valence_offset_eV": -1.23, "conduction_offset_eV": -0.43, "work_of_separation_J_per_m2": 1.4, "shortest_distance_across_A": 2.29, "interface_dipole_eV": 2.47, "alignment": "staggered (type II), with the lower conduction edge in Co₃O₄ and the higher valence edge in K₂PtS₂"}, "standard_errors": {}, "definitions": {"valence_offset_eV": "The film's valence edge less the substrate's.", "conduction_offset_eV": "The film's conduction edge less the substrate's.", "work_of_separation_J_per_m2": "The energy to part the interface into two relaxed slabs, with the film still strained.", "shortest_distance_across_A": "The shortest distance between an atom of the substrate and one of the film.", "interface_dipole_eV": "How far joining raises the film's levels against the substrate's, from where a common vacuum level puts them."}, "search": ["the learned potential PET-MAD, with D3's dispersion, relaxed 32 placings, and has a work of separation of 1.59 J/m² for this one", "K₂PtS₂ ends, before relaxing and in one cell of its face, in K, S at 0.5 Å, Pt at 1.7 Å, S at 3.0 Å", "Co₃O₄ ends, before relaxing and in one cell of its face, in CoO₂, Co at 1.1 Å, Co₂O₄ at 2.1 Å (the cut goes through a plane of Co₂O₄, and leaves it partly filled, with CoO₂)", "the potential has no spin, and was given Ni in place of Co", "in the search, magnetic Co₃O₄ kept its bulk's structure throughout"], "other_endings": [], "bonding": "shortest distance across 2.29 Å (Co–S, the film's atom first); contacts within 1.17 times their covalent radii and 0.7 Å of both atoms' shortest: Co–S 3.2 per nm² at 2.29–2.30 Å, O–K 7.9 per nm² at 2.49–2.76 Å, Co–K 1.6 per nm² at 3.24 Å", "magnetism": ["bulk Co₃O₄ is antiferromagnetic, with 2.5 µB on Co, which came lowest from 2 collinear starts in VASP's r²SCAN before it was relaxed, by 16 meV for each magnetic atom; longer and non-collinear orders weren't tried, and the real crystal's may differ", "in our DFT code's spheres, which differ from VASP's, its magnetic atoms nearest the interface have 2.2 µB on Co, against 2.2 µB on Co at the bare face; inside the slab they have 2.3 µB on Co", "Co₃O₄'s cells are counted as magnetic ones, and its slab's moments needn't cancel", "with spins started as in the bulk, the joined cell has −2.0 µB, and its parts −6.0"], "moments_of_the_structures_atoms_bohr_magnetons": [0.0, 0.0, -0.0, 0.0, -0.0, -0.0, -0.0, -0.0, -0.0, 0.0, -0.0, -0.0, -0.0, 0.0, 0.0, 0.0, -0.0, -0.01, 0.0, 0.0, -0.0, 0.0, -0.0, 0.0, -0.0, -0.0, -0.0, -0.0, -0.0, 0.0, -0.0, 0.0, -0.0, 0.0, 0.0, -0.0, -0.0, -0.02, -0.02, -0.0, 0.0, -0.0, 0.0, 0.0, 0.0, -0.0, -0.0, -0.0, -0.0, 0.0, -0.0, 0.0, -0.0, -0.0, -0.0, -0.0, -0.0, -0.01, -0.03, 0.0, -0.48, 0.64, 0.01, -2.45, 0.11, -0.01, -0.03, -0.01, -0.08, -0.07, 2.26, -0.05, -0.06, -0.0, -0.0, 0.04, 0.04, -2.3, 0.05, 0.05, -0.0, -0.0, -0.05, -0.05, 2.29, -0.04, -0.04, -0.0, -0.0, 0.04, 0.04, -2.29, 0.05, 0.05, 0.0, -0.0, -0.05, -0.05, 2.29, -0.04, -0.04, -0.0, -0.0, 0.04, 0.04, -2.29, 0.05, 0.05, -0.0, -0.0, -0.05, -0.05, 2.29, -0.05, -0.05, -0.0, -0.0, 0.04, 0.04, -2.31, 0.05, 0.05, -0.02, -0.01, -0.07, -0.05, 2.26, -0.04, -0.05, -0.01, -0.03, 0.04, 0.12, -2.18, 0.15, 1.45, 0.01, -0.48, 0.64, 0.01, -2.45, 0.11, -0.01, -0.03, -0.01, -0.08, -0.07, 2.26, -0.05, -0.06, -0.0, -0.0, 0.04, 0.04, -2.3, 0.05, 0.05, -0.0, -0.0, -0.05, -0.05, 2.29, -0.04, -0.04, -0.0, -0.0, 0.04, 0.04, -2.29, 0.05, 0.05, 0.0, -0.0, -0.05, -0.05, 2.29, -0.04, -0.04, -0.0, -0.0, 0.04, 0.04, -2.29, 0.05, 0.05, -0.0, -0.0, -0.05, -0.05, 2.29, -0.05, -0.05, -0.0, -0.0, 0.04, 0.05, -2.31, 0.05, 0.05, 0.0, -0.01, -0.04, -0.05, 2.3, -0.04, -0.06, 0.02, 0.04, 0.05, -0.01, -2.16, 0.17, 1.52, 0.05], "structure": {"cell_A": [[-5.415, -5.84, 0.0], [5.415, -5.84, 0.0], [0.0, 0.0, 57.6]], "symbols": "K S Pt S K K S Pt S K K S Pt S K K S Pt S K K S Pt S K K S Pt S K K S Pt S K K S Pt S K K S Pt S K K S Pt S K K S Pt S K K S Pt S K O Co O Co O O Co Co O O Co O O Co Co O O Co O O Co Co O O Co O O Co Co O O Co O O Co Co O O Co O O Co Co O O Co O O Co Co O O Co O O Co Co O O Co O O Co Co O O Co O O Co Co O O Co O Co O O Co O Co O O Co Co O O Co O O Co Co O O Co O O Co Co O O Co O O Co Co O O Co O O Co Co O O Co O O Co Co O O Co O O Co Co O O Co O O Co Co O O Co O O Co Co O O Co O O Co Co O O Co O Co O", "substrate_atoms": 60, "positions_from_the_learned_potential_A": [[-1.81, -4.55, 6.68], [-0.0, -1.98, 7.04], [3.6, -6.94, 8.29], [-0.0, -0.17, 9.51], [-0.0, -3.36, 10.04], [3.61, -6.25, 12.16], [-1.81, -3.62, 12.67], [-0.0, -2.69, 13.89], [3.61, -7.6, 15.12], [-1.81, -4.97, 15.62], [-0.0, -1.98, 17.79], [0.0, -5.19, 18.29], [-1.81, -4.26, 19.52], [-0.0, -3.34, 20.74], [3.61, -6.54, 21.25], [-1.81, -3.57, 23.33], [-0.13, -0.95, 23.91], [-0.02, -5.88, 25.04], [-1.85, -4.92, 26.09], [0.24, -2.3, 26.94], [1.8, -4.55, 6.68], [-1.81, -7.82, 7.04], [-3.62, -6.94, 8.29], [-1.81, -6.01, 9.51], [-1.81, -9.2, 10.04], [-3.61, -6.25, 12.16], [1.81, -3.62, 12.67], [-1.81, -8.53, 13.89], [-3.61, -7.6, 15.12], [1.81, -4.97, 15.62], [-1.81, -7.82, 17.79], [3.61, -5.19, 18.29], [1.81, -4.26, 19.52], [-1.81, -9.18, 20.74], [-3.61, -6.54, 21.25], [1.8, -3.57, 23.5], [-1.76, -6.83, 23.74], [3.59, -5.98, 25.35], [1.63, -5.05, 26.48], [-1.62, -7.85, 27.15], [-0.0, -10.39, 6.68], [1.8, -7.82, 7.04], [-0.01, -6.94, 8.29], [1.8, -6.01, 9.51], [1.8, -9.2, 10.04], [-0.0, -6.25, 12.16], [-0.0, -9.46, 12.67], [1.81, -8.53, 13.89], [0.0, -7.6, 15.12], [0.0, -10.81, 15.62], [1.81, -7.82, 17.79], [-3.61, -5.19, 18.29], [0.0, -10.1, 19.52], [1.81, -9.18, 20.74], [0.0, -6.54, 21.25], [-0.01, -9.45, 23.45], [1.87, -6.78, 23.94], [-3.6, -5.95, 24.97], [0.16, -11.0, 26.41], [1.72, -8.42, 26.78], [0.75, -2.69, 50.92], [-0.61, -9.84, 50.82], [3.46, -5.31, 50.72], [0.75, -6.92, 49.81], [2.24, -4.0, 48.9], [-0.74, -9.84, 48.9], [3.46, -5.46, 48.8], [-1.96, -8.38, 48.8], [-0.74, -1.08, 48.69], [2.24, -6.92, 48.69], [0.75, -4.0, 47.78], [-1.96, -8.23, 46.88], [3.46, -5.61, 46.88], [2.1, -6.92, 46.77], [-0.61, -6.92, 46.77], [0.75, -5.61, 46.67], [0.75, -2.39, 46.67], [3.46, -4.0, 45.76], [-0.47, -1.08, 44.85], [1.96, -6.92, 44.85], [0.75, -8.38, 44.75], [-4.67, -5.46, 44.75], [1.96, -4.0, 44.64], [-0.47, -9.84, 44.64], [3.46, -6.92, 43.74], [-4.67, -5.31, 42.83], [0.75, -8.53, 42.83], [-0.61, -9.84, 42.72], [2.1, -4.0, 42.72], [-1.96, -8.53, 42.62], [3.46, -5.31, 42.62], [0.75, -6.92, 41.71], [2.24, -4.0, 40.81], [-0.74, -9.84, 40.81], [3.46, -5.46, 40.7], [-1.96, -8.38, 40.7], [-0.74, -1.08, 40.6], [2.24, -6.92, 40.6], [0.75, -9.84, 39.69], [-1.96, -8.23, 38.78], [3.46, -5.61, 38.78], [2.1, -6.92, 38.68], [-0.61, -1.08, 38.68], [-4.67, -5.61, 38.57], [0.75, -8.23, 38.57], [3.46, -4.0, 37.67], [-0.47, -1.08, 36.76], [1.96, -6.92, 36.76], [0.75, -8.38, 36.65], [-4.67, -5.46, 36.65], [1.96, -4.0, 36.55], [-0.47, -9.84, 36.55], [3.46, -6.92, 35.64], [-4.67, -5.31, 34.73], [0.75, -2.69, 34.73], [-0.61, -9.84, 34.63], [2.1, -4.0, 34.63], [-1.96, -8.53, 34.52], [3.46, -5.31, 34.52], [0.75, -1.08, 33.62], [2.24, -4.0, 32.71], [-0.74, -9.84, 32.71], [3.46, -5.46, 32.61], [-1.96, -8.38, 32.61], [-0.74, -1.08, 32.5], [2.24, -6.92, 32.5], [0.75, -4.0, 31.59], [-1.96, -8.23, 30.69], [3.46, -5.61, 30.69], [2.1, -6.92, 30.58], [-0.61, -1.08, 30.58], [0.75, -5.61, 30.48], [0.75, -2.39, 30.48], [3.46, -4.0, 29.57], [1.96, -6.92, 28.66], [0.75, -5.46, 28.56], [-0.47, -9.84, 28.45], [0.75, -8.53, 50.92], [-0.61, -4.0, 50.82], [-1.96, -5.31, 50.72], [0.75, -1.08, 49.81], [-3.17, -4.0, 48.9], [-0.74, -4.0, 48.9], [-1.96, -5.46, 48.8], [-1.96, -2.54, 48.8], [-0.74, -6.92, 48.69], [-3.17, -6.92, 48.69], [0.75, -9.84, 47.78], [-1.96, -2.39, 46.88], [-1.96, -5.61, 46.88], [-3.31, -6.92, 46.77], [-0.61, -1.08, 46.77], [-4.67, -5.61, 46.67], [0.75, -8.23, 46.67], [-1.96, -4.0, 45.76], [-0.47, -6.92, 44.85], [-3.45, -6.92, 44.85], [0.75, -2.54, 44.75], [0.75, -5.46, 44.75], [-3.45, -4.0, 44.64], [-0.47, -4.0, 44.64], [-1.96, -6.92, 43.74], [0.75, -5.31, 42.83], [0.75, -2.69, 42.83], [-0.61, -4.0, 42.72], [-3.31, -4.0, 42.72], [-1.96, -2.69, 42.62], [-1.96, -5.31, 42.62], [0.75, -1.08, 41.71], [-3.17, -4.0, 40.81], [-0.74, -4.0, 40.81], [-1.96, -5.46, 40.7], [-1.96, -2.54, 40.7], [-0.74, -6.92, 40.6], [-3.17, -6.92, 40.6], [0.75, -4.0, 39.69], [-1.96, -2.39, 38.78], [-1.96, -5.61, 38.78], [-3.31, -6.92, 38.68], [-0.61, -6.92, 38.68], [0.75, -5.61, 38.57], [0.75, -2.39, 38.57], [-1.96, -4.0, 37.67], [-0.47, -6.92, 36.76], [-3.45, -6.92, 36.76], [0.75, -2.54, 36.65], [0.75, -5.46, 36.65], [-3.45, -4.0, 36.55], [-0.47, -4.0, 36.55], [-1.96, -6.92, 35.64], [0.75, -5.31, 34.73], [0.75, -8.53, 34.73], [-0.61, -4.0, 34.63], [-3.31, -4.0, 34.63], [-1.96, -2.69, 34.52], [-1.96, -5.31, 34.52], [0.75, -6.92, 33.62], [-3.17, -4.0, 32.71], [-0.74, -4.0, 32.71], [-1.96, -5.46, 32.61], [-1.96, -2.54, 32.61], [-0.74, -6.92, 32.5], [-3.17, -6.92, 32.5], [0.75, -9.84, 31.59], [-1.96, -2.39, 30.69], [-1.96, -5.61, 30.69], [-3.31, -6.92, 30.58], [-0.61, -6.92, 30.58], [-4.67, -5.61, 30.48], [0.75, -8.23, 30.48], [-1.96, -4.0, 29.57], [-3.45, -6.92, 28.66], [-4.67, -5.46, 28.56], [-0.47, -4.0, 28.45]], "relaxed_positions_A": [[-1.81, -4.55, 6.68], [-0.0, -1.98, 7.04], [3.6, -6.94, 8.29], [-0.0, -0.17, 9.51], [-0.0, -3.36, 10.04], [3.61, -6.25, 12.16], [-1.81, -3.62, 12.67], [0.0, -2.69, 13.89], [3.61, -7.6, 15.12], [-1.81, -4.97, 15.62], [0.0, -1.98, 17.79], [0.0, -5.19, 18.29], [-1.81, -4.26, 19.52], [0.0, -3.34, 20.74], [3.61, -6.54, 21.25], [-1.81, -3.6, 23.35], [-0.09, -1.02, 23.9], [0.02, -5.86, 25.13], [-1.86, -4.9, 26.17], [0.09, -2.31, 26.95], [1.8, -4.55, 6.68], [-1.81, -7.82, 7.04], [-3.62, -6.94, 8.29], [-1.81, -6.01, 9.51], [-1.81, -9.2, 10.04], [-3.61, -6.25, 12.16], [1.81, -3.62, 12.67], [-1.81, -8.53, 13.89], [-3.61, -7.6, 15.12], [1.81, -4.97, 15.62], [-1.81, -7.82, 17.79], [3.61, -5.19, 18.29], [1.81, -4.26, 19.52], [-1.81, -9.18, 20.74], [-3.61, -6.54, 21.25], [1.82, -3.56, 23.47], [-1.71, -6.83, 23.85], [3.63, -5.95, 25.27], [1.79, -4.91, 26.41], [-1.78, -7.84, 27.22], [-0.0, -10.39, 6.68], [1.8, -7.82, 7.04], [-0.01, -6.94, 8.29], [1.8, -6.01, 9.51], [1.8, -9.2, 10.04], [0.0, -6.25, 12.16], [0.0, -9.46, 12.67], [1.81, -8.53, 13.89], [0.0, -7.6, 15.12], [0.0, -10.81, 15.62], [1.81, -7.82, 17.79], [-3.61, -5.19, 18.29], [0.0, -10.1, 19.52], [1.81, -9.18, 20.74], [0.0, -6.54, 21.25], [0.02, -9.45, 23.43], [1.85, -6.81, 23.99], [-3.58, -5.96, 25.0], [0.14, -10.89, 26.3], [1.75, -8.34, 26.93], [0.69, -2.67, 50.88], [-0.66, -9.82, 50.78], [3.4, -5.29, 50.67], [0.69, -6.9, 49.77], [2.18, -3.98, 48.86], [-0.8, -9.82, 48.86], [3.4, -5.44, 48.75], [-2.02, -8.36, 48.75], [-0.8, -1.06, 48.65], [2.18, -6.9, 48.65], [0.69, -3.98, 47.74], [-2.02, -8.21, 46.83], [3.4, -5.59, 46.83], [2.05, -6.9, 46.73], [-0.66, -6.9, 46.73], [0.69, -5.59, 46.63], [0.69, -2.37, 46.63], [3.4, -3.98, 45.72], [-0.52, -1.06, 44.81], [1.91, -6.9, 44.81], [0.69, -8.36, 44.71], [-4.72, -5.44, 44.71], [1.91, -3.98, 44.6], [-0.52, -9.82, 44.6], [3.4, -6.9, 43.69], [-4.72, -5.29, 42.79], [0.69, -8.51, 42.79], [-0.66, -9.82, 42.68], [2.05, -3.98, 42.68], [-2.02, -8.51, 42.58], [3.4, -5.29, 42.58], [0.69, -6.9, 41.67], [2.18, -3.98, 40.76], [-0.8, -9.82, 40.76], [3.4, -5.44, 40.66], [-2.02, -8.36, 40.66], [-0.8, -1.06, 40.55], [2.18, -6.9, 40.55], [0.69, -9.82, 39.65], [-2.02, -8.21, 38.74], [3.4, -5.59, 38.74], [2.05, -6.9, 38.63], [-0.66, -1.06, 38.63], [-4.72, -5.59, 38.53], [0.69, -8.21, 38.53], [3.4, -3.98, 37.62], [-0.52, -1.06, 36.71], [1.91, -6.9, 36.71], [0.69, -8.36, 36.61], [-4.72, -5.44, 36.61], [1.91, -3.98, 36.51], [-0.52, -9.82, 36.51], [3.4, -6.9, 35.6], [-4.72, -5.29, 34.69], [0.69, -2.67, 34.69], [-0.66, -9.82, 34.59], [2.05, -3.98, 34.59], [-2.02, -8.51, 34.48], [3.4, -5.29, 34.48], [0.73, -1.06, 33.65], [2.17, -3.99, 32.68], [-0.79, -9.82, 32.69], [3.4, -5.45, 32.61], [-2.03, -8.36, 32.56], [-0.79, -1.07, 32.53], [2.19, -6.93, 32.49], [0.72, -3.92, 31.44], [-2.03, -8.19, 30.61], [3.41, -5.61, 30.75], [2.08, -6.92, 30.56], [-0.63, -1.06, 30.65], [0.74, -5.6, 30.45], [0.69, -2.3, 30.49], [3.36, -4.04, 29.72], [2.2, -6.69, 28.74], [1.12, -5.33, 28.55], [-0.63, -9.87, 28.63], [0.69, -8.51, 50.88], [-0.66, -3.98, 50.78], [-2.02, -5.29, 50.67], [0.69, -1.06, 49.77], [-3.23, -3.98, 48.86], [-0.8, -3.98, 48.86], [-2.02, -5.44, 48.75], [-2.02, -2.52, 48.75], [-0.8, -6.9, 48.65], [-3.23, -6.9, 48.65], [0.69, -9.82, 47.74], [-2.02, -2.37, 46.83], [-2.02, -5.59, 46.83], [-3.37, -6.9, 46.73], [-0.66, -1.06, 46.73], [-4.72, -5.59, 46.63], [0.69, -8.21, 46.63], [-2.02, -3.98, 45.72], [-0.52, -6.9, 44.81], [-3.51, -6.9, 44.81], [0.69, -2.52, 44.71], [0.69, -5.44, 44.71], [-3.51, -3.98, 44.6], [-0.52, -3.98, 44.6], [-2.02, -6.9, 43.69], [0.69, -5.29, 42.79], [0.69, -2.67, 42.79], [-0.66, -3.98, 42.68], [-3.37, -3.98, 42.68], [-2.02, -2.67, 42.58], [-2.02, -5.29, 42.58], [0.69, -1.06, 41.67], [-3.23, -3.98, 40.76], [-0.8, -3.98, 40.76], [-2.02, -5.44, 40.66], [-2.02, -2.52, 40.66], [-0.8, -6.9, 40.55], [-3.23, -6.9, 40.55], [0.69, -3.98, 39.65], [-2.02, -2.37, 38.74], [-2.02, -5.59, 38.74], [-3.37, -6.9, 38.63], [-0.66, -6.9, 38.63], [0.69, -5.59, 38.53], [0.69, -2.37, 38.53], [-2.02, -3.98, 37.62], [-0.52, -6.9, 36.71], [-3.51, -6.9, 36.71], [0.69, -2.52, 36.61], [0.69, -5.44, 36.61], [-3.51, -3.98, 36.51], [-0.52, -3.98, 36.51], [-2.02, -6.9, 35.6], [0.69, -5.29, 34.69], [0.69, -8.51, 34.69], [-0.66, -3.98, 34.59], [-3.37, -3.98, 34.59], [-2.02, -2.67, 34.48], [-2.02, -5.29, 34.48], [0.7, -6.9, 33.65], [-3.24, -3.98, 32.68], [-0.77, -3.99, 32.68], [-2.02, -5.44, 32.56], [-2.0, -2.54, 32.6], [-0.81, -6.9, 32.5], [-3.24, -6.89, 32.42], [0.69, -9.73, 31.44], [-1.98, -2.41, 30.68], [-2.0, -5.56, 30.65], [-3.4, -6.86, 30.47], [-0.61, -6.91, 30.61], [-4.76, -5.55, 30.47], [0.7, -8.14, 30.46], [-1.5, -3.99, 29.74], [-3.7, -6.64, 28.59], [-4.91, -5.37, 28.56], [-0.25, -4.27, 28.49]], "largest_force_eV_per_A": 0.041}, "notes_on_the_results": {"warnings": ["Alone, the slab of Co₃O₄ has states deep in its gap, as a face that isn't fully reconstructed does. Its bare levels, the dipole and the work may therefore be far from a real surface's, and so may the line-up where the crystals hardly bond."]}, "run_times": ["structure search with the learned potential PET-MAD and D3 (214 atoms): 328 s on 16 vCPUs (AMD EPYC).", "r²SCAN+rVV10 potentials and edges of a bulk crystal in our DFT code, 2 runs (5 to 14 atoms): 10 to 15 s each on 16 vCPUs (AMD EPYC, Intel Xeon).", "HSE06 band edges of a bulk crystal in our DFT code, 2 runs (5 to 14 atoms): 16 to 31 s each on 16 vCPUs (AMD EPYC, Intel Xeon).", "r²SCAN+rVV10 relaxation of a slab in our DFT code, 5 runs (60 to 214 atoms): 29 to 3,907 s each on 16 vCPUs (AMD EPYC).", "r²SCAN+rVV10 single point of a slab in our DFT code, 3 runs (60 to 214 atoms): 18 to 731 s each on 16 vCPUs (AMD EPYC)."]}